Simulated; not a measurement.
{"series": "Substitutional Co at the 1/2⟨110⟩ edge dislocation in fcc elements", "what_changes": "the host", "about": "These values are gathered from the members' own records, and the series may have further members that aren't given here. A pair of members is compared in the methods that have both. The methods disagree on it if two put it in opposite orders, each by more than any stated margin, and it's otherwise too close to tell if one is within that margin. Signs are counted likewise. A percentage is null where the mean size is within the margin. Agreement between methods doesn't show that they're right.", "quantities": [{"quantity": "the binding energy at the best place found, in eV (positive for attraction)", "methods_and_checks": ["Plane-wave PAW DFT, on periodic arrays of dislocations 1 to 4 nm apart. PBEsol relaxed the structures, or RPBE those of Fe, Co and Ni, and the other methods are single points. This kind of calculation narrowly missed its check against measurements. r²SCAN gave 9 of 13 bindings within a factor of 1.5 (median error 18%), while H in Al, N in Fe, O in Ta and Ag in Al were 36 to 70% too weak. Differences between like cases had 13 of 16 signs right, but a median error of 53%, where 50% was allowed. That covers only the hosts Al, Fe, Ni, Cu, Ag, Ta and W."], "members": [{"member": "Al", "PBEsol": 0.39, "r²SCAN": 0.39, "RPBE": 0.34}, {"member": "Ni", "RPBE": 0.03, "r²SCAN": 0.06}, {"member": "Cu", "note": "Its record lists doubts.", "PBEsol": 0.0, "r²SCAN": -0.1, "RPBE": -0.04}, {"member": "Rh", "note": "Its record lists doubts."}, {"member": "Pd", "note": "Its record lists doubts.", "PBEsol": 0.15, "RPBE": 0.1}, {"member": "Ag", "PBEsol": 0.12, "r²SCAN": 0.06, "RPBE": 0.06}, {"member": "Ir", "RPBE": 0.4}, {"member": "Pt", "note": "Its record lists doubts.", "PBEsol": 0.01, "r²SCAN": -0.04, "RPBE": -0.01}, {"member": "Au", "PBEsol": 0.09, "r²SCAN": 0.05, "RPBE": 0.04}]}]}